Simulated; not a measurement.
{"material": "R3m Sb₂TeSe₂(0001) on R3c BaB₂O₄(11-20)", "family": "junctions of semiconductors and insulators", "design": {"substrate": "BaB2O4", "film": "Sb2TeSe2", "fit": 1}, "method": "One abrupt interface between two stoichiometric slabs in vacuum, at 0 K, with the film strained to the substrate. Indices are on the axes of each space group's standard setting. Each crystal was relaxed beforehand in r²SCAN+rVV10 in VASP. The learned potential PET-MAD ranked its faces and endings, and with D3 chose the arrangement, and but for magnetic metals and some other magnets set the film's thinning and inner displacements and each slab's far face, which DFT holds as they are. r²SCAN+rVV10 in our DFT code (PAW, 480 eV, dipole correction) relaxed up to 6 Å on each side of the interface, and the same atoms of each slab alone, for up to three pairs of endings. The values are those of the pair with the highest work of separation less the cost of its two cuts, which is the potential's less what the bare slabs gain in DFT. Band edges are those of the unstrained bulk crystals in HSE06, plus any spin–orbit shift, lined up by the atoms' potentials in each slab's middle, and followed to the interface along any field there. The spin–orbit shifts of Sb₂TeSe₂ are HSE06's own, on that build. They're how far the whole zone's edges move, against the mean potential, when the coupling is turned on. The spin–orbit shifts of BaB₂O₄ are from r²SCAN in VASP. A bare slab's levels follow its field only until a band edge reaches the Fermi level, but the dipole follows it all the way, as the joined cell's levels do.", "check_against_measurements": {"summary": "The valence offsets were compared with published measurements on 103 pairs, whatever face was measured, and the conduction offsets on 40, many of them derived from measured gaps. They were 0.91 and 0.93 eV off (root mean square). Half of the valence offsets were within 0.38 eV, but 19 missed by over 1 eV, and the worst by 3.9 eV. Sorted afterwards, those with a face that is said to be made neutral by a partly filled plane, or with a warning of a field, did no better than predicting no change, and those with a gap of over 6 eV were about 1.2 eV off. The work and the dipole are unchecked. About a fifth of the library was added after this comparison: most of its magnets, ordered alloys and semimetals, every crystal of over 24 atoms, and those with Pr, Nd or a noble gas.", "properties": {"valence offset": {"bar": "missed, with a mean error in a change of 0.92 eV, against a bar of 0.35 and 1.76 for predicting no change", "least_change_taken_as_resolved": "0.95 eV"}, "conduction offset": {"bar": "missed, with a mean error in a change of 0.70 eV, against a bar of 0.35 and 1.42 for predicting no change", "least_change_taken_as_resolved": "0.95 eV"}}}, "known_limit": "Our DFT code often warns that a k-mesh, which is shifted off Γ, lacks the crystal's symmetry. For 107 bulk crystals with that warning, the HSE06 gaps were within 0.1 eV of VASP's. Its effect on the slabs is untested.", "warnings": ["Only those faces of BaB₂O₄ that have small cells were tried, so it may have one of lower energy.", "Nothing tests how far the two crystals would react in time, or whether this interface could be grown. Other faces, endings or oxygen contents can give very different values."], "caution": "Some of these results are doubtful; see the notes after them.", "substrate": {"formula": "BaB2O4", "space_group": "R3c", "lattice_lengths_A": [12.534, 12.534, 12.445], "face": "(11-20)", "cells_in_the_ending": 1, "outer_planes_before_relaxing": "O₂, Ba₂O at 0.5 Å, BaO at 0.9 Å, B₂O₂ at 1.3 Å", "on_the_relaxed_bare_face": "each element's outermost atom lies at a depth of 0.0 Å for O, 0.4 Å for Ba and 1.2 Å for B", "hse06_gap_eV": 6.72, "r2scan_rvv10_gap_without_spin_orbit_coupling_eV": 5.47, "spin_orbit_coupling_included": true, "bare_ionisation_energy_eV": 6.59, "bare_electron_affinity_eV": -0.13}, "film": {"formula": "Sb2TeSe2", "space_group": "R3m", "lattice_lengths_A": [4.113, 4.113, 29.757], "face": "(0001)", "cells_in_the_ending": 1, "outer_planes_before_relaxing": "Te, Sb at 1.8 Å", "on_the_relaxed_bare_face": "each element's outermost atom lies at a depth of 0.0 Å for Te, 1.8 Å for Sb and 3.6 Å for Se", "note": "The lattice lengths are the unstrained crystal's, and the bare levels the strained film's.", "hse06_gap_eV": 0.33, "r2scan_rvv10_gap_without_spin_orbit_coupling_eV": 0.57, "spin_orbit_coupling_included": true, "bare_ionisation_energy_eV": null, "bare_electron_affinity_eV": null}, "fit": "6 cells of Sb₂TeSe₂(0001) on 1 of BaB₂O₄(11-20), with [2-1-10] along [1-10-1], in 90.1 Å² and 216 atoms; the film is strained by +1.6% and +0.9% in the plane and −1.0% along its normal", "values": {"valence_offset_eV": 2.28, "conduction_offset_eV": -4.11, "work_of_separation_J_per_m2": 0.33, "shortest_distance_across_A": 2.66, "interface_dipole_eV": 0.66, "alignment": "straddling (type I), with the lower conduction edge in Sb₂TeSe₂ and the higher valence edge in Sb₂TeSe₂"}, "standard_errors": {"valence_offset_eV": 0.11, "conduction_offset_eV": 0.11, "interface_dipole_eV": 0.11}, "definitions": {"valence_offset_eV": "The film's valence edge less the substrate's.", "conduction_offset_eV": "The film's conduction edge less the substrate's.", "work_of_separation_J_per_m2": "The energy to part the interface into two relaxed slabs, with the film still strained.", "shortest_distance_across_A": "The shortest distance between an atom of the substrate and one of the film.", "interface_dipole_eV": "How far joining raises the film's levels against the substrate's, from where a common vacuum level puts them.", "standard_errors": "Rough allowances for tied endings, a field in a slab, charge in r²SCAN's bands or a semimetal's gap on the k-mesh. They aren't statistical, and leave out the method's own error."}, "search": ["the learned potential PET-MAD, with D3's dispersion, relaxed 32 placings, and has a work of separation of 0.35 J/m² for this one", "BaB₂O₄ ends, before relaxing and in one cell of its face, in O₂, Ba₂O at 0.5 Å, BaO at 0.9 Å, B₂O₂ at 1.3 Å", "Sb₂TeSe₂ ends, before relaxing and in one cell of its face, in Te, Sb at 1.8 Å"], "other_endings": [], "bonding": "shortest distance across 2.66 Å (Te–O, the film's atom first); contacts within 1.17 times their covalent radii and 0.7 Å of both atoms' shortest: Te–Ba 8.9 per nm² at 3.60–4.11 Å", "structure": {"cell_A": [[8.341, 0.0, 0.0], [-2.151, 10.797, 0.0], [0.0, 0.0, 60.48]], "symbols": "O O Ba Ba O O Ba B B O O B O O B O B O O B O O B O O B O B O O B O O B B Ba O O Ba Ba O O O O Ba Ba O O Ba B B O O B O O B O B O O B O O B O O B O B O O B O O B B Ba O O Ba Ba O O O O Ba Ba O O Ba B B O O B O O B O B O O B O O B O O B O B O O B O O B B Ba O O Ba Ba O O Se Sb Se Sb Te Se Sb Se Sb Te Se Sb Se Sb Te Se Sb Se Sb Te Se Sb Se Sb Te Se Sb Se Sb Te Se Sb Se Sb Te Se Sb Se Sb Te Se Sb Se Sb Te Se Sb Se Sb Te Se Sb Se Sb Te Se Sb Se Sb Te Se Sb Se Sb Te Se Sb Se Sb Te Se Sb Se Sb Te Se Sb Se Sb Te Se Sb Se Sb Te Se Sb Se Sb Te", "substrate_atoms": 126, "positions_from_the_learned_potential_A": [[5.58, 8.43, 6.94], [-0.62, 10.65, 7.33], [-0.64, 7.1, 7.37], [6.51, 3.11, 7.67], [5.52, 5.43, 7.64], [4.08, 2.24, 8.0], [1.86, 10.38, 7.98], [5.4, 8.79, 8.16], [1.13, 0.35, 8.46], [2.05, 3.55, 8.19], [3.41, 6.45, 8.25], [4.64, 5.87, 8.53], [0.0, 1.17, 8.69], [0.05, 4.83, 8.49], [3.18, 2.92, 8.7], [4.32, 9.53, 8.69], [1.16, 4.28, 8.96], [1.54, 7.83, 8.89], [6.33, 8.36, 9.18], [2.64, 7.14, 9.19], [1.93, 0.09, 9.63], [4.95, 5.73, 9.91], [-0.31, 1.73, 9.95], [3.33, 3.0, 10.11], [6.96, 2.5, 10.11], [4.14, 9.82, 10.05], [1.42, 4.38, 10.36], [6.25, 8.66, 10.53], [3.01, 10.38, 10.45], [3.11, 7.09, 10.54], [1.72, 0.65, 10.88], [0.56, 1.45, 10.99], [5.17, 9.48, 10.92], [4.25, 6.38, 10.94], [2.45, 3.67, 10.98], [-1.05, 5.35, 11.33], [-1.25, 8.18, 11.43], [2.49, 0.45, 11.92], [1.28, 8.72, 11.83], [4.97, 1.82, 11.88], [4.71, 6.33, 12.19], [2.63, 3.58, 12.29], [6.8, 3.58, 13.16], [0.54, 6.33, 13.26], [0.79, 1.94, 13.57], [5.42, 8.84, 13.62], [6.51, 0.51, 13.75], [2.94, 8.19, 14.08], [3.07, 5.41, 14.11], [6.62, 3.79, 14.45], [0.09, 6.5, 14.49], [0.98, 9.45, 14.5], [4.53, 1.53, 14.56], [5.76, 0.86, 14.77], [-1.1, 7.15, 14.81], [-1.13, 10.52, 14.94], [2.12, 8.76, 14.95], [5.51, 4.46, 14.98], [0.0, 9.97, 15.35], [2.61, 2.75, 15.37], [7.55, 3.3, 15.38], [3.71, 2.04, 15.58], [0.85, 6.03, 15.6], [6.09, 0.64, 16.11], [6.8, 7.43, 16.13], [2.3, 8.69, 16.33], [5.71, 8.14, 16.34], [5.25, 4.58, 16.36], [0.26, 9.86, 16.74], [7.37, 3.36, 16.77], [4.12, 5.12, 16.78], [4.14, 1.76, 16.9], [0.51, 6.26, 16.95], [-0.72, 6.93, 17.16], [6.23, 4.05, 17.21], [5.34, 1.1, 17.22], [1.37, 9.19, 17.27], [8.31, 0.01, 17.61], [-0.16, 2.79, 17.64], [1.27, 5.91, 17.97], [2.33, 3.44, 18.09], [3.88, 7.33, 18.14], [5.78, 0.93, 18.45], [1.55, 8.98, 18.56], [5.72, 8.98, 19.42], [1.61, 0.93, 19.53], [-0.27, 7.2, 19.86], [6.51, 3.35, 19.9], [5.54, 5.85, 19.89], [3.99, 2.79, 20.35], [2.04, 10.73, 20.38], [5.57, 9.1, 20.73], [1.17, 1.05, 20.76], [2.05, 4.06, 20.86], [3.58, 6.87, 20.75], [4.76, 6.12, 20.92], [-0.02, 1.7, 21.14], [-0.08, 5.0, 21.38], [3.18, 3.31, 21.25], [4.51, 9.76, 21.36], [1.06, 4.45, 21.77], [1.66, 8.01, 21.58], [6.5, 8.51, 21.6], [2.72, 7.24, 21.78], [1.92, 0.52, 21.83], [5.01, 5.7, 22.22], [7.88, 1.81, 22.49], [3.35, 3.13, 22.62], [6.77, 2.49, 22.76], [4.27, 9.66, 22.75], [1.3, 4.22, 23.14], [6.32, 8.36, 22.99], [3.15, 10.19, 23.22], [3.05, 6.78, 23.06], [1.56, 0.6, 23.19], [0.32, 1.19, 23.46], [5.19, 8.97, 23.52], [4.22, 6.05, 23.37], [2.42, 3.53, 23.63], [7.06, 5.04, 23.85], [-1.13, 7.66, 23.67], [2.4, 0.13, 24.09], [1.21, 8.58, 24.12], [4.73, 1.62, 24.29], [4.63, 5.69, 24.55], [2.66, 3.17, 24.86], [3.12, 9.71, 53.54], [1.04, 8.51, 52.07], [3.13, 7.32, 50.26], [3.11, 9.72, 48.44], [5.19, 8.52, 46.69], [3.12, 7.32, 43.72], [3.11, 9.72, 42.23], [5.2, 8.52, 40.45], [3.12, 7.32, 38.62], [3.1, 9.72, 36.87], [5.2, 8.52, 33.91], [3.12, 7.32, 32.42], [3.13, 9.7, 30.65], [3.1, 4.92, 28.76], [3.16, 7.3, 27.03], [3.17, 2.51, 53.54], [1.08, 1.31, 52.07], [3.18, 0.12, 50.26], [3.15, 2.52, 48.44], [5.24, 1.32, 46.69], [3.17, 0.12, 43.72], [3.15, 2.52, 42.23], [5.24, 1.32, 40.45], [3.16, 0.12, 38.62], [3.15, 2.52, 36.87], [5.25, 1.32, 33.91], [3.17, 0.12, 32.42], [3.14, 2.53, 30.62], [1.1, 8.46, 28.8], [3.17, 0.12, 27.17], [1.06, 6.11, 53.54], [7.32, 4.91, 52.07], [1.07, 3.72, 50.26], [1.04, 6.12, 48.44], [3.13, 4.92, 46.69], [1.06, 3.72, 43.72], [1.05, 6.12, 42.23], [3.14, 4.92, 40.45], [1.06, 3.72, 38.62], [1.04, 6.12, 36.87], [3.14, 4.92, 33.91], [1.06, 3.72, 32.42], [1.06, 6.11, 30.65], [1.01, 1.37, 28.77], [1.04, 3.74, 26.93], [-1.05, 9.71, 53.54], [5.21, 8.51, 52.07], [-1.04, 7.32, 50.26], [-1.06, 9.72, 48.44], [1.02, 8.52, 46.69], [-1.05, 7.32, 43.72], [-1.06, 9.72, 42.23], [1.03, 8.52, 40.45], [-1.05, 7.32, 38.62], [-1.07, 9.72, 36.87], [1.03, 8.52, 33.91], [-1.05, 7.32, 32.42], [-1.09, 9.75, 30.61], [-0.91, 4.87, 28.76], [-1.03, 7.31, 27.09], [7.34, 2.51, 53.54], [5.26, 1.31, 52.07], [7.35, 0.12, 50.26], [7.32, 2.52, 48.44], [1.07, 1.32, 46.69], [7.34, 0.12, 43.72], [7.32, 2.52, 42.23], [1.07, 1.32, 40.45], [7.34, 0.12, 38.62], [7.32, 2.52, 36.87], [1.08, 1.32, 33.91], [7.34, 0.12, 32.42], [7.35, 2.52, 30.66], [5.21, 8.52, 28.81], [7.32, 0.12, 27.03], [5.23, 6.11, 53.54], [3.15, 4.91, 52.07], [5.24, 3.72, 50.26], [5.21, 6.12, 48.44], [7.3, 4.92, 46.69], [5.23, 3.72, 43.72], [5.22, 6.12, 42.23], [7.31, 4.92, 40.45], [5.23, 3.72, 38.62], [5.21, 6.12, 36.87], [7.31, 4.92, 33.91], [5.23, 3.72, 32.42], [5.13, 6.15, 30.64], [5.27, 1.32, 28.83], [5.25, 3.74, 27.14]], "relaxed_positions_A": [[5.58, 8.43, 6.94], [-0.62, 10.65, 7.33], [-0.64, 7.1, 7.37], [6.51, 3.11, 7.67], [5.52, 5.43, 7.64], [4.08, 2.24, 8.0], [1.86, 10.38, 7.98], [5.4, 8.79, 8.16], [1.13, 0.35, 8.46], [2.05, 3.55, 8.19], [3.41, 6.45, 8.25], [4.64, 5.87, 8.53], [0.0, 1.17, 8.69], [0.05, 4.83, 8.49], [3.18, 2.92, 8.7], [4.32, 9.53, 8.69], [1.16, 4.28, 8.96], [1.54, 7.83, 8.89], [6.33, 8.36, 9.18], [2.64, 7.14, 9.19], [1.93, 0.09, 9.63], [4.95, 5.73, 9.91], [-0.31, 1.73, 9.95], [3.33, 3.0, 10.11], [6.96, 2.5, 10.11], [4.14, 9.82, 10.05], [1.42, 4.38, 10.36], [6.25, 8.66, 10.53], [3.01, 10.38, 10.45], [3.11, 7.09, 10.54], [1.72, 0.65, 10.88], [0.56, 1.45, 10.99], [5.17, 9.48, 10.92], [4.25, 6.38, 10.94], [2.45, 3.67, 10.98], [-1.05, 5.35, 11.33], [-1.25, 8.18, 11.43], [2.49, 0.45, 11.92], [1.28, 8.72, 11.83], [4.97, 1.82, 11.88], [4.71, 6.33, 12.19], [2.63, 3.58, 12.29], [6.8, 3.58, 13.16], [0.54, 6.33, 13.26], [0.79, 1.94, 13.57], [5.42, 8.84, 13.62], [6.51, 0.51, 13.75], [2.94, 8.19, 14.08], [3.07, 5.41, 14.11], [6.62, 3.79, 14.45], [0.09, 6.5, 14.49], [0.98, 9.45, 14.5], [4.53, 1.53, 14.56], [5.76, 0.86, 14.77], [-1.1, 7.15, 14.81], [-1.13, 10.52, 14.94], [2.12, 8.76, 14.95], [5.51, 4.46, 14.98], [0.0, 9.97, 15.35], [2.61, 2.75, 15.37], [7.55, 3.3, 15.38], [3.71, 2.04, 15.58], [0.85, 6.03, 15.6], [6.09, 0.64, 16.11], [6.8, 7.43, 16.13], [2.3, 8.69, 16.33], [5.71, 8.14, 16.34], [5.25, 4.58, 16.36], [0.26, 9.86, 16.74], [7.37, 3.36, 16.77], [4.12, 5.12, 16.78], [4.14, 1.76, 16.9], [0.51, 6.26, 16.95], [-0.72, 6.93, 17.16], [6.23, 4.05, 17.21], [5.34, 1.1, 17.22], [1.37, 9.19, 17.27], [8.31, 0.01, 17.61], [-0.16, 2.79, 17.64], [1.27, 5.91, 17.97], [2.33, 3.44, 18.09], [3.88, 7.33, 18.14], [5.78, 0.93, 18.45], [1.55, 8.98, 18.56], [5.72, 8.98, 19.42], [1.61, 0.93, 19.53], [-0.28, 7.22, 19.85], [6.51, 3.35, 19.9], [5.54, 5.85, 19.87], [4.0, 2.79, 20.36], [2.04, 10.74, 20.39], [5.57, 9.11, 20.73], [1.16, 1.04, 20.77], [2.05, 4.06, 20.86], [3.58, 6.87, 20.74], [4.77, 6.11, 20.91], [-0.02, 1.7, 21.15], [-0.09, 5.0, 21.35], [3.18, 3.31, 21.25], [4.51, 9.78, 21.35], [1.05, 4.45, 21.75], [1.66, 8.01, 21.57], [6.5, 8.53, 21.6], [2.72, 7.23, 21.77], [1.91, 0.49, 21.82], [5.02, 5.69, 22.21], [7.88, 1.8, 22.5], [3.32, 3.12, 22.62], [6.77, 2.49, 22.77], [4.27, 9.67, 22.74], [1.27, 4.21, 23.12], [6.32, 8.36, 22.99], [3.15, 10.2, 23.22], [3.04, 6.76, 23.05], [1.55, 0.58, 23.19], [0.32, 1.17, 23.46], [5.18, 8.96, 23.52], [4.21, 6.01, 23.35], [2.39, 3.52, 23.62], [7.06, 5.05, 23.84], [-1.13, 7.66, 23.68], [2.41, 0.13, 24.09], [1.22, 8.58, 24.12], [4.71, 1.63, 24.29], [4.61, 5.62, 24.52], [2.62, 3.17, 24.86], [3.14, 9.72, 53.6], [1.06, 8.52, 52.13], [3.15, 7.33, 50.32], [3.12, 9.73, 48.5], [5.21, 8.53, 46.75], [3.14, 7.32, 43.78], [3.12, 9.73, 42.29], [5.21, 8.53, 40.51], [3.14, 7.33, 38.68], [3.12, 9.73, 36.93], [5.22, 8.52, 33.96], [3.14, 7.33, 32.48], [3.14, 9.71, 30.67], [3.12, 4.92, 28.85], [3.17, 7.3, 27.07], [3.18, 2.52, 53.6], [1.1, 1.32, 52.13], [3.19, 0.13, 50.32], [3.16, 2.53, 48.5], [5.25, 1.33, 46.75], [3.18, 0.13, 43.78], [3.17, 2.53, 42.29], [5.26, 1.33, 40.51], [3.18, 0.13, 38.68], [3.16, 2.53, 36.93], [5.26, 1.33, 33.96], [3.18, 0.13, 32.48], [3.15, 2.53, 30.65], [1.1, 8.47, 28.86], [3.16, 0.11, 27.19], [1.07, 6.12, 53.6], [7.33, 4.92, 52.13], [1.08, 3.73, 50.32], [1.06, 6.13, 48.5], [3.15, 4.93, 46.75], [1.08, 3.73, 43.78], [1.06, 6.13, 42.29], [3.15, 4.93, 40.51], [1.07, 3.73, 38.68], [1.05, 6.13, 36.93], [3.15, 4.93, 33.96], [1.08, 3.73, 32.48], [1.08, 6.11, 30.67], [1.02, 1.37, 28.85], [1.08, 3.73, 26.97], [-1.03, 9.72, 53.6], [5.23, 8.52, 52.13], [-1.02, 7.33, 50.32], [-1.05, 9.73, 48.5], [1.04, 8.53, 46.75], [-1.03, 7.32, 43.78], [-1.05, 9.73, 42.29], [1.04, 8.53, 40.51], [-1.04, 7.33, 38.68], [-1.05, 9.73, 36.93], [1.05, 8.52, 33.96], [-1.03, 7.33, 32.48], [-1.08, 9.75, 30.65], [-0.91, 4.87, 28.82], [-1.02, 7.3, 27.12], [7.35, 2.52, 53.6], [5.27, 1.32, 52.13], [7.36, 0.13, 50.32], [7.34, 2.53, 48.5], [1.08, 1.33, 46.75], [7.35, 0.13, 43.78], [7.34, 2.53, 42.29], [1.09, 1.33, 40.51], [7.35, 0.13, 38.68], [7.33, 2.53, 36.93], [1.09, 1.33, 33.96], [7.35, 0.13, 32.48], [7.36, 2.52, 30.68], [5.22, 8.53, 28.89], [7.34, 0.12, 27.06], [5.24, 6.12, 53.6], [3.16, 4.92, 52.13], [5.25, 3.73, 50.32], [5.23, 6.13, 48.5], [7.32, 4.93, 46.75], [5.25, 3.73, 43.78], [5.23, 6.13, 42.29], [7.32, 4.93, 40.51], [5.24, 3.73, 38.68], [5.22, 6.13, 36.93], [7.32, 4.93, 33.96], [5.25, 3.73, 32.48], [5.16, 6.15, 30.68], [5.28, 1.31, 28.87], [5.26, 3.74, 27.16]], "largest_force_eV_per_A": 0.029}, "notes_on_the_results": {"warnings": ["The slab of Sb₂TeSe₂ carries a field, by which its levels are put 0.75 eV lower at the interface than in its middle. The values are less sure for that.", "In the slab of Sb₂TeSe₂, the elements' potentials have shifted from the bulk's by amounts that differ by 0.30 eV, and their mean places its edges.", "Alone, the slab of Sb₂TeSe₂ has states deep in its gap, as a face that isn't fully reconstructed does. Its bare levels, the dipole and the work may therefore be far from a real surface's, and so may the line-up where the crystals hardly bond.", "Spin–orbit coupling may close or invert Sb₂TeSe₂'s gap, so its edges may be out by a few tenths of an eV.", "The comparison with measurements had no search of the whole zone, and took every spin–orbit shift from r²SCAN, so it doesn't test how the edges of Sb₂TeSe₂ are found here."], "why_null": "Values of bare_ionisation_energy_eV and bare_electron_affinity_eV that aren't known to be sound are left out."}, "run_times": ["structure search with the learned potential PET-MAD and D3 (216 atoms): 684 s on 16 vCPUs (AMD EPYC).", "r²SCAN+rVV10 potentials and edges of a bulk crystal in our DFT code, 2 runs (5 to 42 atoms): 6 to 18 s each on 16 vCPUs (AMD EPYC).", "HSE06 band edges of a bulk crystal in our DFT code (42 atoms): 25 s on 60 vCPUs (AMD EPYC).", "HSE06 band edges of a bulk crystal in our DFT code (5 atoms): 21 s on 16 vCPUs (Intel Xeon).", "r²SCAN+rVV10 relaxation of a slab in our DFT code, 3 runs (90 to 216 atoms): 72 to 877 s each on 16 vCPUs (AMD EPYC, Intel Xeon).", "r²SCAN+rVV10 single point of a slab in our DFT code, 3 runs (90 to 216 atoms): 116 to 635 s each on 16 vCPUs (Intel Xeon).", "HSE06 band edges of BaB₂O₄, at listed points and over the zone, in our DFT code (42 atoms): 35 s on 16 vCPUs (AMD EPYC).", "HSE06 band edges of Sb₂TeSe₂, at listed points and over the zone, in our DFT code (5 atoms): 22 s on 16 vCPUs (Intel Xeon).", "HSE06 band edges of Sb₂TeSe₂ over the zone, without and with spin–orbit coupling, each started from r²SCAN, in our DFT code (5 atoms): 251 s on 16 vCPUs (Intel Xeon)."]}